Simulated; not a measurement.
{"property": "how strain changes a point defect's energies", "host": "In0.5Ga0.5As ordered in (001) planes", "formula": "InGaAs2", "defect": "Y on a site of Ga", "symbol": "Y_Ga", "method": "Plane-wave PAW DFT, in a supercell of 256 sites with one k-point away from Γ, Gaussian smearing of 0.01 eV and no symmetry, at 0 K and without vibrations, dispersion or spin–orbit coupling. Each charge starts from its own lowest site, structure and spin, which a search of many sites, rebonded shapes and random moves had found in r²SCAN and HSE06, without strain. HSE06 relaxed the atoms to 0.005 eV/Å without strain, and to 0.01 at each strain of the series. DD-r²SCAN and r²SCAN each moved the atoms again, without strain. Each method has its own lattice and elastic constants, and its cutoff's middle is 390 eV in HSE06, 450 eV in DD-r²SCAN and 450 eV in r²SCAN. DD-r²SCAN is a dielectric-dependent global hybrid on r²SCAN, whose 8.0% of exact exchange is the inverse of r²SCAN's optical permittivity. Each relaxed cell was searched for lower electronic states. A strained one starts from the unstrained structure and magnetic order, so another form may come lower under strain. Dipoles come from the stress less the perfect supercell's, averaged over the defect's own symmetry.", "known_error": "Against measurements, and as a share of their mean size, HSE06 missed the volumes of 12 dopants in Si, Ge, GaAs and diamond by 20% on average, the pressure shifts of 16 levels in Si, Ge, GaAs and InP by 19%, and the traceless dipoles of 6 defects in Si and diamond by 26%, with every clear sign right. Most of those levels' shifts are largely the band's own. No other host was checked, and so no oxide or nitride.", "definitions": "Strain and stress are positive in tension. The conventional cell's a lies along x and its b in the plane of x and y, and tensors are listed as xx, yy, zz, yz, xz and xy. The elastic dipole is minus the formation energy's slope in the strain, with the atoms' chemical potentials fixed. The relaxation volume is that energy's slope in the pressure, where 1 Å³ is 6.24 meV/GPa. It's the crystal's change of volume at a fixed number of sites. An atom's listed neighbours are only its nearest, and may leave out bonds that are over about a tenth longer. This ordered cell's [1 0 0] is zinc blende's [1 1 0]. Under biaxial strain the crystal is a film on the named plane with a free face, and under uniaxial stress a bar along the named direction with free sides, both by linear elasticity. The values hold only for the printed form and its copies under the host's symmetry. Any form on an unlike site or along an unlike bond wasn't strained, though it can lie close in energy and have slopes of the other sign.", "notes": [], "host_crystal": {"space_group": "P-4m2", "a_b_c_Å": {"HSE06": [4.16, 4.16, 5.926], "DD-r²SCAN": [4.144, 4.144, 5.91], "r²SCAN": [4.153, 4.153, 5.922]}, "volume_per_atom_Å3": {"HSE06": 25.64, "DD-r²SCAN": 25.38, "r²SCAN": 25.54}, "bulk_modulus_GPa": {"HSE06": 64, "DD-r²SCAN": 66, "r²SCAN": 64}, "elastic_constants_in_HSE06_GPa": {"C11": 119, "C12": 24, "C13": 47, "C33": 100, "C44": 47, "C66": 25}, "band_gap_eV": {"HSE06": 0.61, "DD-r²SCAN": 0.67, "r²SCAN": 0.3}, "gap_under_pressure_meV_per_GPa": {"HSE06": 103.9, "DD-r²SCAN": 99.5, "r²SCAN": 96.0}}, "states": [{"charge": 0, "net_spin_μB": 0, "structure_in_HSE06": {"point_group_within_0.04_Å": "-42m", "in_words": "One Y has 4 As at 2.75 Å, and lies on a site of Ga, which in the perfect crystal has 4 neighbours at a mean 2.49 Å.", "nearest_atoms_Å": ["Y 0.00 0.00 0.00", "As 2.32 0.00 -1.48", "As 0.00 -2.32 1.49", "As -2.32 0.00 -1.49", "As 0.00 2.32 1.48"]}, "Bader_charges_and_volumes_in_HSE06": "Y +1.83 e and 18.3 Å³; the perfect host's As -0.83 e and 31.3 Å³; the perfect host's Ga +0.83 e and 17.1 Å³; the perfect host's In +0.84 e and 22.9 Å³", "elastic_dipole_eV": {"HSE06": [9.1, 9.1, 6.9, 0.0, 0.0, 0.0], "DD-r²SCAN": [9.6, 9.6, 7.2, 0.0, 0.0, 0.0], "r²SCAN": [9.2, 9.2, 6.9, 0.0, 0.0, 0.0]}, "relaxation_volume_Å3": {"HSE06": 21.1, "DD-r²SCAN": 21.4, "r²SCAN": 21.3}, "slopes_of_the_formation_energy": {"meV_per_%_of_biaxial_strain": {"(0 0 1)": {"HSE06": -118, "DD-r²SCAN": -122, "r²SCAN": -118}}, "meV_per_%_of_strain_under_uniaxial_stress": {"[1 0 0]": {"HSE06": -58, "DD-r²SCAN": -60, "r²SCAN": -58}}}}], "agreement_of_the_methods": "Each of the defect's volumes and slopes has 3 methods. Of the 3 that aren't close to zero, they agree on every sign, and their range is a median 4% of the largest size.", "series_in_HSE06": {"hydrostatic_pressure": {"volume_change_%": [-1.5, 0.0, 1.5], "pressure_GPa": [1.0, 0.0, -0.92], "band_gap_eV": [0.708, 0.608, 0.509], "charge_0": {"change_in_formation_energy_meV": [129, 0, -124], "mean_distance_from_Y_to_its_4_nearest_As_Å": [2.741, 2.752, 2.764]}}, "biaxial_strain_on_(0 0 1)": {"strain_%": [-2.0, -1.0, 0.0, 1.0, 2.0], "stress_GPa": [-2.12, -1.02, 0.0, 0.96, 1.85], "volume_change_per_unit_strain": 1.05, "band_gap_eV": [0.675, 0.645, 0.608, 0.566, 0.484], "charge_0": {"change_in_formation_energy_meV": [228, 116, 0, -119, -239], "mean_distance_from_Y_to_its_4_nearest_As_Å": [2.737, 2.744, 2.752, 2.76, 2.769]}}, "uniaxial_stress_along_[1 0 0]": {"strain_%": [-1.0, 0.0, 1.0], "stress_GPa": [-0.99, 0.0, 0.95], "volume_change_per_unit_strain": 0.52, "band_gap_eV": [0.587, 0.608, 0.552], "charge_0": {"change_in_formation_energy_meV": [55, 0, -60], "mean_distance_from_Y_to_its_4_nearest_As_Å": [2.748, 2.752, 2.756]}}}, "run_times": ["HSE06 relaxation and search for lower states of the perfect supercell, in the DFT code (256 atoms): 104 s on one H200.", "HSE06 relaxation and search for lower states, in the DFT code (256 atoms): 99 s on one H100.", "HSE06 relaxations and searches for lower states under strain of the perfect supercell, in the DFT code, 3 runs (256 atoms): 194 to 353 s each on one H200.", "HSE06 relaxations and searches for lower states under strain, in the DFT code (256 atoms): 796 s on one H100.", "DD-r²SCAN relaxation and search for lower states of the perfect supercell, in the DFT code (256 atoms): 133 s on one H200.", "DD-r²SCAN relaxation and search for lower states, in the DFT code (256 atoms): 132 s on one H100.", "r²SCAN relaxation and search for lower states of the perfect supercell, in the DFT code (256 atoms): 312 s on 32 vCPUs (AMD EPYC).", "r²SCAN relaxation and search for lower states, in the DFT code (256 atoms): 623 s on 32 vCPUs (AMD EPYC 9755)."]}